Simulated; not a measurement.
{"material": "I-4 BAsO₄(100) on P2₁/c La₂SiO₅(010)", "family": "junctions of semiconductors and insulators", "design": {"substrate": "La2SiO5", "film": "BAsO4", "fit": 1}, "method": "One abrupt interface between two stoichiometric slabs in vacuum, at 0 K, with the film strained to the substrate. Indices are on the axes of each space group's standard setting. Each crystal was relaxed beforehand in r²SCAN+rVV10 in VASP. The learned potential PET-MAD ranked its faces and endings, and with D3 chose the arrangement, and but for magnetic metals and some other magnets set the film's thinning and inner displacements and each slab's far face, which DFT holds as they are. r²SCAN+rVV10 in our DFT code (PAW, 480 eV, dipole correction) relaxed up to 6 Å on each side of the interface, and the same atoms of each slab alone, for up to three pairs of endings. The values are those of the pair with the highest work of separation less the cost of its two cuts, which is the potential's less what the bare slabs gain in DFT. Band edges are those of the unstrained bulk crystals in HSE06, plus any spin–orbit shift from r²SCAN in VASP, lined up by the atoms' potentials in each slab's middle, and followed to the interface along any field there.", "check_against_measurements": {"summary": "The valence offsets were compared with published measurements on 103 pairs, whatever face was measured, and the conduction offsets on 40, many of them derived from measured gaps. They were 0.91 and 0.93 eV off (root mean square). Half of the valence offsets were within 0.38 eV, but 19 missed by over 1 eV, and the worst by 3.9 eV. Sorted afterwards, those with a face that is said to be made neutral by a partly filled plane, or with a warning of a field, did no better than predicting no change, and those with a gap of over 6 eV were about 1.2 eV off. The work and the dipole are unchecked. About a fifth of the library was added after this comparison: most of its magnets, ordered alloys and semimetals, every crystal of over 24 atoms, and those with Pr, Nd or a noble gas.", "properties": {"valence offset": {"bar": "missed, with a mean error in a change of 0.92 eV, against a bar of 0.35 and 1.76 for predicting no change", "least_change_taken_as_resolved": "0.95 eV"}, "conduction offset": {"bar": "missed, with a mean error in a change of 0.70 eV, against a bar of 0.35 and 1.42 for predicting no change", "least_change_taken_as_resolved": "0.95 eV"}}}, "known_limit": "Our DFT code often warns that a k-mesh, which is shifted off Γ, lacks the crystal's symmetry. For 107 bulk crystals with that warning, the HSE06 gaps were within 0.1 eV of VASP's. Its effect on the slabs is untested.", "warnings": ["Only those faces of La₂SiO₅ that have small cells were tried, so it may have one of lower energy.", "Nothing tests how far the two crystals would react in time, or whether this interface could be grown. Other faces, endings or oxygen contents can give very different values."], "caution": "Some of these results are doubtful; see the notes after them.", "substrate": {"formula": "La2SiO5", "space_group": "P2_1/c", "lattice_lengths_A": [9.279, 7.502, 7.012], "face": "(010)", "cells_in_the_ending": 1, "outer_planes_before_relaxing": "O, La₂O₂ at 0.8 Å, SiO at 1.3 Å, O at 1.6 Å", "on_the_relaxed_bare_face": "each element's outermost atom lies at a depth of 0.0 Å for O, 0.9 Å for La and 1.2 Å for Si", "hse06_gap_eV": 6.24, "r2scan_rvv10_gap_without_spin_orbit_coupling_eV": 5.07, "spin_orbit_coupling_included": true, "bare_ionisation_energy_eV": 6.88, "bare_electron_affinity_eV": 0.64}, "film": {"formula": "BAsO4", "space_group": "I-4", "lattice_lengths_A": [4.447, 4.447, 6.805], "face": "(100)", "cells_in_the_ending": 1, "outer_planes_before_relaxing": "O, O at 0.5 Å, BAs at 1.2 Å, O₂ at 2.1 Å (the cut goes through a plane of O₃, and leaves it partly filled, with O)", "on_the_relaxed_bare_face": "each element's outermost atom lies at a depth of 0.0 Å for O, 1.1 Å for As and 1.6 Å for B", "note": "The lattice lengths are the unstrained crystal's, and the bare levels the strained film's.", "hse06_gap_eV": 6.74, "r2scan_rvv10_gap_without_spin_orbit_coupling_eV": 5.36, "spin_orbit_coupling_included": true, "bare_ionisation_energy_eV": 11.13, "bare_electron_affinity_eV": 4.39}, "fit": "4 cells of BAsO₄(100) on 2 of La₂SiO₅(010), with [010] along [100], in 123.3 Å² and 376 atoms; the film is strained by +4.4% and −2.4% in the plane and +0.9% along its normal", "values": {"valence_offset_eV": -2.45, "conduction_offset_eV": -1.95, "work_of_separation_J_per_m2": 0.85, "shortest_distance_across_A": 1.43, "interface_dipole_eV": 1.8, "alignment": "staggered (type II), with the lower conduction edge in BAsO₄ and the higher valence edge in La₂SiO₅"}, "standard_errors": {}, "definitions": {"valence_offset_eV": "The film's valence edge less the substrate's.", "conduction_offset_eV": "The film's conduction edge less the substrate's.", "work_of_separation_J_per_m2": "The energy to part the interface into two relaxed slabs, with the film still strained.", "shortest_distance_across_A": "The shortest distance between an atom of the substrate and one of the film.", "interface_dipole_eV": "How far joining raises the film's levels against the substrate's, from where a common vacuum level puts them."}, "search": ["the learned potential PET-MAD, with D3's dispersion, relaxed 32 placings, and has a work of separation of 0.98 J/m² for this one", "La₂SiO₅ ends, before relaxing and in one cell of its face, in O, La₂O₂ at 0.8 Å, SiO at 1.3 Å, O at 1.6 Å", "BAsO₄ ends, before relaxing and in one cell of its face, in O, O at 0.5 Å, BAs at 1.2 Å, O₂ at 2.1 Å (the cut goes through a plane of O₃, and leaves it partly filled, with O)"], "other_endings": [], "bonding": "shortest distance across 1.43 Å (B–O, the film's atom first); contacts within 1.17 times their covalent radii and 0.7 Å of both atoms' shortest: B–O 0.8 per nm² at 1.43 Å, As–O 0.8 per nm² at 1.87 Å, O–La 4.9 per nm² at 2.37–3.01 Å", "structure": {"cell_A": [[-2.962, 8.794, 0.0], [-14.023, 0.0, 0.0], [0.0, 0.0, 53.76]], "symbols": "O La O O La Si O O O O Si La O O La O O La O O La Si O O O O Si La O O La O O La O O La Si O O O O Si La O O La O O La O O La Si O O O O Si La O O La O O La O O La Si O O O O Si La O O La O O La O O La Si O O O O Si La O O La O O La O O La Si O O O O Si La O O La O O La O O La Si O O O O Si La O O La O O La O O La Si O O O O Si La O O La O O La O O La Si O O O O Si La O O La O O O B As O O O O B As O O O O B As O O O O B As O O O O B As O O O O B As O O O O B As O O O O B As O O O O B As O O O O B As O O O O B As O O O O B As O O O O B As O O O O B As O O O O B As O O O O B As O O O O B As O O O O B As O O O O B As O O O O B As O O O O B As O O O O B As O O O O B As O O O O B As O O O O B As O O O O B As O O O O B As O O O O B As O O O O B As O O O O B As O O O O B As O O O O B As O O O O B As O O O O B As O O O O B As O O O O B As O O", "substrate_atoms": 160, "positions_from_the_learned_potential_A": [[-7.29, 3.74, 7.08], [-6.09, 5.48, 8.13], [-14.21, 1.08, 7.87], [-5.99, 7.81, 7.88], [-8.11, 8.63, 7.93], [-7.39, 2.65, 8.24], [-8.26, 6.3, 8.31], [-3.75, 5.42, 8.67], [-6.21, 3.13, 9.29], [-1.72, 2.62, 9.24], [-2.46, 6.11, 9.38], [-1.85, 0.14, 9.56], [-4.22, 0.94, 9.68], [-9.67, 7.7, 9.8], [-3.92, 3.39, 10.08], [-2.1, 5.21, 10.68], [-5.68, 5.25, 10.72], [-7.49, 3.4, 11.44], [-6.06, 7.77, 11.58], [-0.67, 1.0, 11.6], [-5.44, 0.08, 11.63], [-5.89, 6.2, 12.0], [-5.29, 2.57, 12.05], [-2.82, 3.19, 12.32], [-7.14, 5.59, 12.86], [-4.66, 6.22, 13.11], [-4.1, 2.63, 13.16], [-4.57, 8.69, 13.51], [-9.31, 7.8, 13.53], [-3.9, 1.05, 13.57], [-2.47, 5.37, 13.73], [-4.34, 3.58, 14.43], [-7.84, 3.58, 14.47], [-5.97, 5.37, 15.17], [-0.39, 1.05, 15.34], [-5.81, 7.8, 15.38], [-8.07, 8.69, 15.39], [-7.6, 2.63, 15.74], [-8.17, 6.22, 15.8], [-3.64, 5.59, 16.05], [-6.34, 3.2, 16.61], [-1.8, 2.58, 16.86], [-2.37, 6.17, 16.91], [-1.9, 0.1, 17.26], [-4.17, 0.99, 17.28], [-9.58, 7.74, 17.32], [-4.0, 3.42, 17.48], [-2.13, 5.21, 18.18], [-5.64, 5.21, 18.22], [-7.51, 3.42, 18.92], [-6.07, 7.74, 19.09], [-0.66, 0.99, 19.13], [-5.41, 0.1, 19.14], [-5.88, 6.17, 19.49], [-5.31, 2.58, 19.55], [-2.83, 3.2, 19.8], [-7.13, 5.51, 20.35], [-4.67, 6.22, 20.61], [-4.09, 2.61, 20.65], [-4.57, 8.75, 21.17], [-9.31, 7.85, 21.0], [-3.92, 1.02, 20.96], [-2.5, 5.4, 21.32], [-4.31, 3.62, 21.87], [-8.16, 3.71, 22.51], [-6.04, 5.39, 22.73], [-0.39, 1.13, 22.94], [-5.62, 7.66, 22.97], [-5.18, 0.01, 22.94], [-7.47, 2.64, 23.53], [-8.19, 6.4, 23.21], [-3.6, 5.54, 23.61], [-6.0, 3.2, 23.94], [-1.38, 2.4, 24.94], [-2.43, 6.27, 24.5], [-1.92, 0.05, 24.85], [-3.48, 1.25, 23.69], [-9.63, 7.85, 24.77], [-3.64, 3.27, 24.49], [-2.31, 5.34, 25.86], [-14.3, 3.74, 7.08], [-13.11, 5.48, 8.13], [-7.19, 1.08, 7.87], [-13.0, 7.81, 7.88], [-15.13, 8.63, 7.93], [-14.4, 2.65, 8.24], [-15.27, 6.3, 8.31], [-10.76, 5.42, 8.67], [-13.22, 3.13, 9.29], [-8.73, 2.62, 9.24], [-9.47, 6.11, 9.38], [-8.86, 0.14, 9.56], [-11.23, 0.94, 9.68], [-2.66, 7.7, 9.8], [-10.93, 3.39, 10.08], [-9.12, 5.21, 10.68], [-12.69, 5.25, 10.72], [-14.5, 3.4, 11.44], [-13.08, 7.77, 11.58], [-7.68, 1.0, 11.6], [-12.45, 0.08, 11.63], [-12.9, 6.2, 12.0], [-12.31, 2.57, 12.05], [-9.83, 3.19, 12.32], [-14.15, 5.59, 12.86], [-11.68, 6.22, 13.11], [-11.11, 2.63, 13.16], [-11.58, 8.69, 13.51], [-16.33, 7.8, 13.53], [-10.91, 1.05, 13.57], [-9.48, 5.37, 13.73], [-11.35, 3.58, 14.43], [-14.85, 3.58, 14.47], [-12.98, 5.37, 15.17], [-7.41, 1.05, 15.34], [-12.82, 7.8, 15.38], [-15.08, 8.69, 15.39], [-14.61, 2.63, 15.74], [-15.18, 6.22, 15.8], [-10.65, 5.59, 16.05], [-13.35, 3.2, 16.61], [-8.82, 2.58, 16.86], [-9.38, 6.17, 16.91], [-8.91, 0.1, 17.26], [-11.18, 0.99, 17.28], [-16.59, 7.74, 17.32], [-11.01, 3.42, 17.48], [-9.14, 5.21, 18.18], [-12.65, 5.21, 18.22], [-14.52, 3.42, 18.92], [-13.09, 7.74, 19.09], [-7.67, 0.99, 19.13], [-12.42, 0.1, 19.14], [-12.89, 6.17, 19.49], [-12.32, 2.58, 19.55], [-9.84, 3.2, 19.8], [-14.14, 5.51, 20.36], [-11.68, 6.24, 20.58], [-11.1, 2.63, 20.66], [-11.6, 8.73, 21.09], [-16.31, 7.81, 21.05], [-10.93, 1.07, 21.07], [-9.49, 5.44, 21.24], [-11.3, 3.66, 21.87], [-1.26, 3.65, 22.52], [-13.04, 5.39, 22.68], [-7.38, 1.16, 22.79], [-12.78, 7.78, 22.87], [-15.12, 8.77, 23.08], [-14.52, 2.66, 23.58], [-15.17, 6.3, 23.49], [-10.7, 5.79, 23.43], [-13.09, 3.34, 23.89], [-8.39, 2.33, 24.83], [-9.41, 6.29, 24.35], [-8.87, 0.03, 24.78], [-10.81, 1.18, 24.32], [-2.76, 7.8, 24.81], [-10.55, 3.41, 24.44], [-9.17, 5.17, 25.43], [-10.69, 0.28, 46.68], [-14.73, 6.52, 45.98], [-8.82, 7.73, 45.1], [-14.35, 8.17, 45.56], [-15.91, 8.75, 44.95], [-9.97, 7.95, 44.34], [-13.52, 7.78, 44.1], [-9.59, 1.13, 43.79], [-12.97, 8.67, 43.12], [-10.64, 6.99, 43.09], [-11.86, 7.96, 42.43], [-10.96, 0.29, 42.07], [-8.06, 2.25, 41.86], [-14.89, 6.61, 41.51], [-9.05, 7.57, 40.82], [-14.52, 8.11, 40.83], [-12.79, 0.23, 40.1], [-10.06, 7.98, 39.85], [-13.41, 7.75, 39.61], [-9.52, 1.11, 39.28], [-12.92, 8.67, 38.58], [-10.64, 7.01, 38.59], [-11.87, 7.92, 37.86], [-10.98, 0.29, 37.6], [-8.05, 2.26, 37.36], [-14.88, 6.6, 37.03], [-9.05, 7.57, 36.34], [-14.52, 8.11, 36.34], [-12.79, 0.23, 35.61], [-10.06, 7.98, 35.36], [-13.41, 7.75, 35.12], [-9.52, 1.11, 34.79], [-12.92, 8.67, 34.09], [-10.64, 7.01, 34.1], [-11.87, 7.92, 33.37], [-10.98, 0.29, 33.12], [-8.05, 2.26, 32.88], [-14.88, 6.6, 32.55], [-9.02, 7.57, 31.87], [-14.5, 8.1, 31.87], [-12.75, 0.23, 31.14], [-10.01, 8.02, 30.85], [-13.36, 7.77, 30.66], [-9.56, 1.15, 30.17], [-12.96, 8.65, 29.57], [-10.67, 7.05, 29.65], [-11.86, 7.95, 28.85], [-11.05, 0.14, 28.62], [-8.1, 2.44, 28.29], [-15.45, 6.7, 27.72], [-8.82, 7.7, 27.68], [-14.59, 8.08, 27.26], [-12.67, 0.62, 26.79], [-13.49, 7.71, 26.12], [-12.17, 4.67, 46.68], [-13.25, 2.12, 45.98], [-7.34, 3.33, 45.1], [-12.87, 3.77, 45.56], [-14.43, 4.35, 44.95], [-8.49, 3.55, 44.34], [-12.04, 3.38, 44.1], [-11.07, 5.53, 43.79], [-11.49, 4.28, 43.12], [-9.16, 2.6, 43.09], [-10.37, 3.57, 42.43], [-12.44, 4.68, 42.07], [-9.54, 6.65, 41.86], [-13.41, 2.21, 41.51], [-7.56, 3.18, 40.82], [-13.04, 3.71, 40.83], [-14.27, 4.62, 40.1], [-8.58, 3.58, 39.85], [-11.93, 3.36, 39.61], [-11.0, 5.5, 39.28], [-11.44, 4.28, 38.58], [-9.16, 2.61, 38.59], [-10.39, 3.53, 37.86], [-12.46, 4.68, 37.6], [-9.53, 6.65, 37.36], [-13.4, 2.21, 37.03], [-7.56, 3.18, 36.34], [-13.04, 3.71, 36.34], [-14.27, 4.62, 35.61], [-8.58, 3.58, 35.36], [-11.93, 3.36, 35.12], [-11.0, 5.5, 34.79], [-11.44, 4.28, 34.09], [-9.16, 2.61, 34.1], [-10.39, 3.53, 33.37], [-12.46, 4.68, 33.12], [-9.53, 6.65, 32.88], [-13.4, 2.21, 32.55], [-7.54, 3.17, 31.87], [-13.02, 3.7, 31.88], [-14.23, 4.62, 31.14], [-8.53, 3.6, 30.83], [-11.89, 3.36, 30.66], [-11.0, 5.55, 30.31], [-11.49, 4.31, 29.64], [-9.21, 2.69, 29.6], [-10.41, 3.63, 28.89], [-12.56, 4.72, 28.75], [-9.52, 6.76, 28.38], [-13.83, 2.42, 27.93], [-7.31, 3.33, 27.6], [-13.03, 3.88, 27.35], [-14.15, 4.88, 26.6], [-11.75, 3.49, 26.45], [-4.42, 2.48, 46.68], [-8.46, 8.72, 45.98], [-13.61, 1.13, 45.1], [-5.11, 1.57, 45.56], [-6.68, 2.15, 44.95], [-0.73, 1.35, 44.34], [-4.29, 1.18, 44.1], [-3.31, 3.33, 43.79], [-3.73, 2.08, 43.12], [-1.41, 0.4, 43.09], [-2.62, 1.37, 42.43], [-4.69, 2.49, 42.07], [-1.79, 4.45, 41.86], [-5.66, 0.01, 41.51], [-13.84, 0.98, 40.82], [-5.28, 1.51, 40.83], [-6.51, 2.43, 40.1], [-0.83, 1.39, 39.85], [-4.17, 1.16, 39.61], [-3.25, 3.3, 39.28], [-3.69, 2.08, 38.58], [-1.41, 0.41, 38.59], [-2.64, 1.33, 37.86], [-4.7, 2.48, 37.6], [-1.78, 4.45, 37.36], [-5.64, 0.01, 37.03], [-13.84, 0.98, 36.34], [-5.28, 1.51, 36.34], [-6.51, 2.43, 35.61], [-0.83, 1.39, 35.36], [-4.17, 1.16, 35.12], [-3.25, 3.3, 34.79], [-3.69, 2.08, 34.09], [-1.41, 0.41, 34.1], [-2.64, 1.33, 33.37], [-4.7, 2.48, 33.12], [-1.78, 4.45, 32.88], [-5.64, 0.01, 32.55], [-13.8, 0.97, 31.87], [-5.27, 1.51, 31.88], [-6.49, 2.43, 31.13], [-0.78, 1.38, 30.85], [-4.11, 1.16, 30.7], [-3.12, 3.31, 30.27], [-3.63, 2.07, 29.68], [-1.41, 0.4, 29.65], [-2.64, 1.28, 28.9], [-4.7, 2.47, 28.75], [-1.92, 4.42, 28.11], [-6.15, 0.24, 27.86], [-13.58, 1.11, 27.68], [-5.2, 1.62, 27.39], [-6.32, 2.79, 26.81], [-4.09, 1.33, 26.22], [-5.9, 6.87, 46.68], [-6.98, 4.32, 45.98], [-15.09, 5.53, 45.1], [-6.59, 5.97, 45.56], [-8.16, 6.55, 44.95], [-2.21, 5.75, 44.34], [-5.77, 5.58, 44.1], [-4.8, 7.73, 43.79], [-5.21, 6.48, 43.12], [-2.89, 4.8, 43.09], [-4.1, 5.76, 42.43], [-6.17, 6.88, 42.07], [-0.31, 0.05, 41.86], [-7.14, 4.41, 41.51], [-15.32, 5.37, 40.82], [-6.76, 5.91, 40.83], [-8.0, 6.82, 40.1], [-2.31, 5.78, 39.85], [-5.65, 5.55, 39.61], [-4.73, 7.7, 39.28], [-5.17, 6.47, 38.58], [-2.89, 4.81, 38.59], [-4.12, 5.72, 37.86], [-6.19, 6.88, 37.6], [-0.3, 0.06, 37.36], [-7.12, 4.4, 37.03], [-15.32, 5.37, 36.34], [-6.76, 5.91, 36.34], [-8.0, 6.82, 35.61], [-2.31, 5.78, 35.36], [-5.65, 5.55, 35.12], [-4.73, 7.7, 34.79], [-5.17, 6.47, 34.09], [-2.89, 4.81, 34.1], [-4.12, 5.72, 33.37], [-6.19, 6.88, 33.12], [-0.3, 0.06, 32.88], [-7.12, 4.4, 32.55], [-15.29, 5.36, 31.85], [-6.75, 5.91, 31.86], [-7.98, 6.84, 31.13], [-2.2, 5.77, 30.76], [-5.69, 5.54, 30.59], [-4.68, 7.66, 30.27], [-5.13, 6.42, 29.58], [-2.8, 4.79, 29.51], [-4.1, 5.67, 28.87], [-6.08, 6.86, 28.55], [-0.33, 0.15, 28.33], [-7.45, 4.68, 27.78], [-15.48, 5.35, 27.03], [-6.65, 6.08, 27.14], [-7.83, 7.31, 26.83], [-5.69, 5.99, 25.83]], "relaxed_positions_A": [[-7.29, 3.74, 7.08], [-6.09, 5.48, 8.13], [-14.21, 1.08, 7.87], [-5.99, 7.81, 7.88], [-8.11, 8.63, 7.93], [-7.39, 2.65, 8.24], [-8.26, 6.3, 8.31], [-3.75, 5.42, 8.67], [-6.21, 3.13, 9.29], [-1.72, 2.62, 9.24], [-2.46, 6.11, 9.38], [-1.85, 0.14, 9.56], [-4.22, 0.94, 9.68], [-9.67, 7.7, 9.8], [-3.92, 3.39, 10.08], [-2.1, 5.21, 10.68], [-5.68, 5.25, 10.72], [-7.49, 3.4, 11.44], [-6.06, 7.77, 11.58], [-0.67, 1.0, 11.6], [-5.44, 0.08, 11.63], [-5.89, 6.2, 12.0], [-5.29, 2.57, 12.05], [-2.82, 3.19, 12.32], [-7.14, 5.59, 12.86], [-4.66, 6.22, 13.11], [-4.1, 2.63, 13.16], [-4.57, 8.69, 13.51], [-9.31, 7.8, 13.53], [-3.9, 1.05, 13.57], [-2.47, 5.37, 13.73], [-4.34, 3.58, 14.43], [-7.84, 3.58, 14.47], [-5.97, 5.37, 15.17], [-0.39, 1.05, 15.34], [-5.81, 7.8, 15.38], [-8.07, 8.69, 15.39], [-7.6, 2.63, 15.74], [-8.17, 6.22, 15.8], [-3.64, 5.59, 16.05], [-6.34, 3.2, 16.61], [-1.8, 2.58, 16.86], [-2.37, 6.17, 16.91], [-1.9, 0.1, 17.26], [-4.17, 0.99, 17.28], [-9.58, 7.74, 17.32], [-4.0, 3.42, 17.48], [-2.13, 5.21, 18.18], [-5.64, 5.21, 18.22], [-7.51, 3.42, 18.92], [-6.07, 7.74, 19.09], [-0.66, 0.99, 19.13], [-5.41, 0.1, 19.14], [-5.88, 6.17, 19.49], [-5.31, 2.58, 19.55], [-2.83, 3.2, 19.8], [-7.13, 5.51, 20.37], [-4.67, 6.22, 20.61], [-4.09, 2.62, 20.65], [-4.58, 8.74, 21.13], [-9.35, 7.86, 21.02], [-3.92, 1.03, 20.98], [-2.52, 5.4, 21.27], [-4.3, 3.62, 21.88], [-8.21, 3.76, 22.66], [-6.03, 5.39, 22.77], [-0.36, 1.11, 22.89], [-5.63, 7.64, 22.95], [-5.22, 0.1, 22.9], [-7.48, 2.63, 23.59], [-8.2, 6.49, 23.18], [-3.63, 5.59, 23.59], [-5.97, 3.09, 23.94], [-1.3, 2.24, 25.04], [-2.45, 6.28, 24.48], [-2.0, -0.1, 24.88], [-3.44, 1.2, 23.7], [-9.57, 7.95, 24.82], [-3.51, 3.25, 24.38], [-2.36, 5.33, 25.83], [-14.3, 3.74, 7.08], [-13.11, 5.48, 8.13], [-7.19, 1.08, 7.87], [-13.0, 7.81, 7.88], [-15.13, 8.63, 7.93], [-14.4, 2.65, 8.24], [-15.27, 6.3, 8.31], [-10.76, 5.42, 8.67], [-13.22, 3.13, 9.29], [-8.73, 2.62, 9.24], [-9.47, 6.11, 9.38], [-8.86, 0.14, 9.56], [-11.23, 0.94, 9.68], [-2.66, 7.7, 9.8], [-10.93, 3.39, 10.08], [-9.12, 5.21, 10.68], [-12.69, 5.25, 10.72], [-14.5, 3.4, 11.44], [-13.08, 7.77, 11.58], [-7.68, 1.0, 11.6], [-12.45, 0.08, 11.63], [-12.9, 6.2, 12.0], [-12.31, 2.57, 12.05], [-9.83, 3.19, 12.32], [-14.15, 5.59, 12.86], [-11.68, 6.22, 13.11], [-11.11, 2.63, 13.16], [-11.58, 8.69, 13.51], [-16.33, 7.8, 13.53], [-10.91, 1.05, 13.57], [-9.48, 5.37, 13.73], [-11.35, 3.58, 14.43], [-14.85, 3.58, 14.47], [-12.98, 5.37, 15.17], [-7.41, 1.05, 15.34], [-12.82, 7.8, 15.38], [-15.08, 8.69, 15.39], [-14.61, 2.63, 15.74], [-15.18, 6.22, 15.8], [-10.65, 5.59, 16.05], [-13.35, 3.2, 16.61], [-8.82, 2.58, 16.86], [-9.38, 6.17, 16.91], [-8.91, 0.1, 17.26], [-11.18, 0.99, 17.28], [-16.59, 7.74, 17.32], [-11.01, 3.42, 17.48], [-9.14, 5.21, 18.18], [-12.65, 5.21, 18.22], [-14.52, 3.42, 18.92], [-13.09, 7.74, 19.09], [-7.67, 0.99, 19.13], [-12.42, 0.1, 19.14], [-12.89, 6.17, 19.49], [-12.32, 2.58, 19.55], [-9.84, 3.2, 19.8], [-14.13, 5.5, 20.4], [-11.68, 6.24, 20.61], [-11.11, 2.65, 20.66], [-11.62, 8.74, 21.04], [-16.31, 7.79, 21.05], [-10.94, 1.09, 21.12], [-9.47, 5.47, 21.24], [-11.27, 3.7, 21.89], [-1.37, 3.62, 22.72], [-13.05, 5.39, 22.7], [-7.49, 1.16, 22.82], [-12.74, 7.71, 22.9], [-15.16, 8.74, 23.03], [-14.52, 2.58, 23.64], [-15.18, 6.3, 23.49], [-10.6, 5.7, 23.83], [-13.07, 3.27, 23.88], [-8.41, 2.34, 24.91], [-9.25, 6.41, 24.43], [-8.87, -0.01, 24.76], [-10.82, 1.12, 24.32], [-2.74, 7.81, 24.85], [-10.58, 3.29, 24.35], [-8.57, 5.55, 25.65], [-10.8, 0.3, 46.57], [-14.84, 6.54, 45.87], [-8.93, 7.75, 44.99], [-14.46, 8.19, 45.45], [-16.02, 8.77, 44.84], [-10.08, 7.97, 44.23], [-13.63, 7.8, 43.99], [-9.7, 1.15, 43.68], [-13.08, 8.69, 43.01], [-10.75, 7.02, 42.98], [-11.97, 7.98, 42.32], [-11.07, 0.31, 41.96], [-8.17, 2.27, 41.75], [-15.0, 6.63, 41.4], [-9.16, 7.59, 40.71], [-14.63, 8.13, 40.72], [-12.9, 0.25, 39.99], [-10.17, 8.0, 39.74], [-13.52, 7.77, 39.5], [-9.63, 1.13, 39.17], [-13.03, 8.69, 38.47], [-10.75, 7.03, 38.48], [-11.98, 7.94, 37.75], [-11.09, 0.31, 37.49], [-8.16, 2.28, 37.25], [-14.99, 6.62, 36.92], [-9.16, 7.59, 36.23], [-14.63, 8.13, 36.23], [-12.9, 0.25, 35.5], [-10.17, 8.0, 35.25], [-13.52, 7.77, 35.01], [-9.63, 1.13, 34.68], [-13.03, 8.69, 33.98], [-10.75, 7.03, 33.99], [-11.98, 7.94, 33.26], [-11.09, 0.31, 33.01], [-8.16, 2.28, 32.76], [-14.99, 6.62, 32.43], [-9.13, 7.59, 31.75], [-14.61, 8.12, 31.75], [-12.86, 0.25, 31.02], [-10.12, 8.05, 30.76], [-13.45, 7.77, 30.58], [-9.68, 1.17, 30.13], [-13.07, 8.67, 29.49], [-10.74, 7.1, 29.52], [-11.97, 7.99, 28.78], [-11.16, 0.17, 28.58], [-8.2, 2.42, 28.23], [-15.55, 6.75, 27.66], [-8.89, 7.94, 27.64], [-14.68, 8.13, 27.19], [-12.7, 0.7, 26.71], [-13.52, 7.73, 26.13], [-12.28, 4.69, 46.57], [-13.36, 2.14, 45.87], [-7.45, 3.35, 44.99], [-12.98, 3.79, 45.45], [-14.54, 4.37, 44.84], [-8.6, 3.57, 44.23], [-12.15, 3.4, 43.99], [-11.18, 5.55, 43.68], [-11.6, 4.3, 43.01], [-9.27, 2.62, 42.98], [-10.49, 3.59, 42.32], [-12.55, 4.71, 41.96], [-9.65, 6.67, 41.75], [-13.52, 2.23, 41.4], [-7.68, 3.2, 40.71], [-13.15, 3.73, 40.72], [-14.38, 4.64, 39.99], [-8.69, 3.6, 39.74], [-12.04, 3.38, 39.5], [-11.11, 5.52, 39.17], [-11.55, 4.3, 38.47], [-9.27, 2.63, 38.48], [-10.5, 3.55, 37.75], [-12.57, 4.7, 37.49], [-9.64, 6.67, 37.25], [-13.51, 2.23, 36.92], [-7.68, 3.2, 36.23], [-13.15, 3.73, 36.23], [-14.38, 4.64, 35.5], [-8.69, 3.6, 35.25], [-12.04, 3.38, 35.01], [-11.11, 5.52, 34.68], [-11.55, 4.3, 33.98], [-9.27, 2.63, 33.99], [-10.5, 3.55, 33.26], [-12.57, 4.7, 33.01], [-9.64, 6.67, 32.76], [-13.51, 2.23, 32.43], [-7.65, 3.2, 31.75], [-13.14, 3.73, 31.76], [-14.35, 4.65, 31.03], [-8.65, 3.61, 30.75], [-11.97, 3.42, 30.59], [-11.02, 5.59, 30.2], [-11.55, 4.36, 29.54], [-9.31, 2.69, 29.51], [-10.51, 3.63, 28.8], [-12.62, 4.78, 28.68], [-9.62, 6.91, 28.24], [-13.84, 2.5, 27.85], [-7.46, 3.39, 27.56], [-13.07, 3.96, 27.26], [-14.2, 4.96, 26.54], [-11.74, 3.68, 26.37], [-4.53, 2.5, 46.57], [-8.57, 8.74, 45.87], [-13.72, 1.16, 44.99], [-5.22, 1.59, 45.45], [-6.79, 2.17, 44.84], [-0.84, 1.37, 44.23], [-4.4, 1.2, 43.99], [-3.43, 3.35, 43.68], [-3.84, 2.1, 43.01], [-1.52, 0.42, 42.98], [-2.73, 1.39, 42.32], [-4.8, 2.51, 41.96], [-1.9, 4.47, 41.75], [-5.77, 0.03, 41.4], [-13.95, 1.0, 40.71], [-5.39, 1.53, 40.72], [-6.63, 2.45, 39.99], [-0.94, 1.41, 39.74], [-4.28, 1.18, 39.5], [-3.36, 3.32, 39.17], [-3.8, 2.1, 38.47], [-1.52, 0.44, 38.48], [-2.75, 1.35, 37.75], [-4.82, 2.5, 37.49], [-1.89, 4.48, 37.25], [-5.75, 0.03, 36.92], [-13.95, 1.0, 36.23], [-5.39, 1.53, 36.23], [-6.63, 2.45, 35.5], [-0.94, 1.41, 35.25], [-4.28, 1.18, 35.01], [-3.36, 3.32, 34.68], [-3.8, 2.1, 33.98], [-1.52, 0.44, 33.99], [-2.75, 1.35, 33.26], [-4.82, 2.5, 33.01], [-1.89, 4.48, 32.76], [-5.75, 0.03, 32.43], [-13.93, 0.98, 31.74], [-5.38, 1.53, 31.76], [-6.6, 2.45, 31.02], [-0.89, 1.36, 30.72], [-4.21, 1.21, 30.59], [-3.18, 3.36, 30.22], [-3.72, 2.16, 29.58], [-1.54, 0.42, 29.47], [-2.75, 1.38, 28.79], [-4.79, 2.61, 28.71], [-1.93, 4.47, 28.09], [-6.27, 0.46, 27.89], [-13.65, 1.19, 27.56], [-5.3, 1.79, 27.33], [-6.42, 2.95, 26.77], [-4.17, 1.51, 26.2], [-6.01, 6.89, 46.57], [-7.09, 4.34, 45.87], [-15.2, 5.55, 44.99], [-6.71, 5.99, 45.45], [-8.27, 6.57, 44.84], [-2.33, 5.77, 44.23], [-5.88, 5.6, 43.99], [-4.91, 7.75, 43.68], [-5.33, 6.5, 43.01], [-3.0, 4.82, 42.98], [-4.21, 5.79, 42.32], [-6.28, 6.9, 41.96], [-0.42, 0.07, 41.75], [-7.25, 4.43, 41.4], [-15.43, 5.4, 40.71], [-6.88, 5.93, 40.72], [-8.11, 6.84, 39.99], [-2.42, 5.8, 39.74], [-5.77, 5.57, 39.5], [-4.84, 7.72, 39.17], [-5.28, 6.49, 38.47], [-3.0, 4.83, 38.48], [-4.23, 5.74, 37.75], [-6.3, 6.9, 37.49], [-0.41, 0.08, 37.25], [-7.24, 4.42, 36.92], [-15.43, 5.4, 36.23], [-6.88, 5.93, 36.23], [-8.11, 6.84, 35.5], [-2.42, 5.8, 35.25], [-5.77, 5.57, 35.01], [-4.84, 7.72, 34.68], [-5.28, 6.49, 33.98], [-3.0, 4.83, 33.99], [-4.23, 5.74, 33.26], [-6.3, 6.9, 33.01], [-0.41, 0.08, 32.76], [-7.24, 4.42, 32.43], [-15.42, 5.39, 31.72], [-6.85, 5.92, 31.71], [-8.08, 6.86, 31.02], [-2.32, 5.82, 30.67], [-5.83, 5.54, 30.43], [-4.89, 7.68, 29.99], [-5.36, 6.36, 29.26], [-2.92, 4.83, 29.42], [-4.21, 5.64, 28.71], [-6.26, 6.68, 28.26], [-0.44, 0.23, 28.16], [-7.7, 4.69, 27.78], [-15.55, 5.39, 26.99], [-7.14, 6.05, 26.76], [-7.86, 7.67, 26.85], [-5.94, 6.13, 25.61]], "largest_force_eV_per_A": 0.177}, "notes_on_the_results": {"warnings": ["BAsO₄'s bare levels, and so the dipole, are those of its partly filled plane, and may be far from a real surface's. So may the line-up, where the crystals hardly bond.", "The joined cell has rearranged, moving an atom of O in La₂SiO₅ by 1.3 Å, and another search could end elsewhere."]}, "run_times": ["structure search with the learned potential PET-MAD and D3 (376 atoms): 1,954 s on 16 vCPUs (AMD EPYC).", "r²SCAN+rVV10 potentials and edges of a bulk crystal in our DFT code, 2 runs (6 to 32 atoms): 5 to 19 s each on 16 vCPUs (AMD EPYC, Intel Xeon).", "HSE06 band edges of a bulk crystal in our DFT code (32 atoms): 12 s on 60 vCPUs (AMD EPYC).", "HSE06 band edges of a bulk crystal in our DFT code (6 atoms): 12 s on 16 vCPUs (Intel Xeon).", "r²SCAN+rVV10 relaxation of a slab in our DFT code, 4 runs (160 to 376 atoms): 183 to 3,704 s each on 16 vCPUs (AMD EPYC, Intel Xeon).", "r²SCAN+rVV10 single point of a slab in our DFT code (376 atoms): 288 s on 60 vCPUs (Intel Xeon).", "r²SCAN+rVV10 single point of a slab in our DFT code, 2 runs (160 to 216 atoms): 154 to 244 s each on 16 vCPUs (AMD EPYC)."]}